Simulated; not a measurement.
{"material": "Pmc2₁ AlInN₂(010) [wurtzite (10-10)] on C2/c Nb₂O₅(100)", "family": "junctions of semiconductors and insulators", "design": {"substrate": "Nb2O5", "film": "AlInN2", "fit": 1}, "method": "One abrupt interface between two stoichiometric slabs in vacuum, at 0 K, with the film strained to the substrate. Indices are on the axes of each space group's standard setting. Each crystal was relaxed beforehand in r²SCAN+rVV10 in VASP. The learned potential PET-MAD ranked its faces and endings, and with D3 chose the arrangement, and but for magnetic metals and some other magnets set the film's thinning and inner displacements and each slab's far face, which DFT holds as they are. r²SCAN+rVV10 in our DFT code (PAW, 480 eV, dipole correction) relaxed up to 6 Å on each side of the interface, and the same atoms of each slab alone, for up to three pairs of endings. The values are those of the pair with the highest work of separation less the cost of its two cuts, which is the potential's less what the bare slabs gain in DFT. Band edges are those of the unstrained bulk crystals in HSE06, plus any spin–orbit shift from r²SCAN in VASP, lined up by the atoms' potentials in each slab's middle, and followed to the interface along any field there.", "check_against_measurements": {"summary": "The valence offsets were compared with published measurements on 103 pairs, whatever face was measured, and the conduction offsets on 40, many of them derived from measured gaps. They were 0.91 and 0.93 eV off (root mean square). Half of the valence offsets were within 0.38 eV, but 19 missed by over 1 eV, and the worst by 3.9 eV. Sorted afterwards, those with a face that is said to be made neutral by a partly filled plane, or with a warning of a field, did no better than predicting no change, and those with a gap of over 6 eV were about 1.2 eV off. The work and the dipole are unchecked. About a fifth of the library was added after this comparison: most of its magnets, ordered alloys and semimetals, every crystal of over 24 atoms, and those with Pr, Nd or a noble gas.", "properties": {"valence offset": {"bar": "missed, with a mean error in a change of 0.92 eV, against a bar of 0.35 and 1.76 for predicting no change", "least_change_taken_as_resolved": "0.95 eV"}, "conduction offset": {"bar": "missed, with a mean error in a change of 0.70 eV, against a bar of 0.35 and 1.42 for predicting no change", "least_change_taken_as_resolved": "0.95 eV"}}}, "known_limit": "Our DFT code often warns that a k-mesh, which is shifted off Γ, lacks the crystal's symmetry. For 107 bulk crystals with that warning, the HSE06 gaps were within 0.1 eV of VASP's. Its effect on the slabs is untested.", "warnings": ["Under this face, AlInN₂'s ordered cell has planes with unlike shares of In and Al, where a random alloy's are alike. So its bare levels and the values belong to this ordering and ending, and needn't be the alloy's.", "AlInN₂ is a small ordered cell, which stands for a crystal whose mixed atoms are usually disordered. Its gap and band edges may differ from a random one's by a few tenths of an eV.", "Nothing tests how far the two crystals would react in time, or whether this interface could be grown. Other faces, endings or oxygen contents can give very different values."], "substrate": {"formula": "Nb2O5", "space_group": "C2/c", "lattice_lengths_A": [12.77, 4.868, 5.545], "face": "(100)", "cells_in_the_ending": 1, "outer_planes_before_relaxing": "O₂, Nb₂ at 0.8 Å, O₂ at 1.2 Å, O₂ at 2.5 Å", "on_the_relaxed_bare_face": "each element's outermost atom lies at a depth of 0.0 Å for O and 0.8 Å for Nb", "hse06_gap_eV": 4.11, "r2scan_rvv10_gap_without_spin_orbit_coupling_eV": 3.09, "spin_orbit_coupling_included": true, "bare_ionisation_energy_eV": 8.83, "bare_electron_affinity_eV": 4.72}, "film": {"formula": "AlInN2", "space_group": "Pmc2_1", "lattice_lengths_A": [3.288, 5.762, 5.368], "face": "(010)", "cells_in_the_ending": 1, "outer_planes_before_relaxing": "InN, AlN at 1.0 Å, AlN at 2.7 Å", "on_the_relaxed_bare_face": "each element's outermost atom lies at a depth of 0.0 Å for N, 0.2 Å for In and 0.8 Å for Al", "note": "The lattice lengths are the unstrained crystal's, and the bare levels the strained film's.", "hse06_gap_eV": 2.51, "r2scan_rvv10_gap_without_spin_orbit_coupling_eV": 1.75, "spin_orbit_coupling_included": true, "bare_ionisation_energy_eV": 6.19, "bare_electron_affinity_eV": 3.68}, "fit": "3 cells of AlInN₂(010) on 2 of Nb₂O₅(100), with [001] along [001], in 54.0 Å² and 180 atoms; the film is strained by +3.3% and −1.3% in the plane and −0.4% along its normal", "values": {"valence_offset_eV": 1.38, "conduction_offset_eV": -0.21, "work_of_separation_J_per_m2": 1.37, "shortest_distance_across_A": 2.08, "interface_dipole_eV": -1.26, "alignment": "straddling (type I), with the lower conduction edge in AlInN₂ and the higher valence edge in AlInN₂"}, "standard_errors": {}, "definitions": {"valence_offset_eV": "The film's valence edge less the substrate's.", "conduction_offset_eV": "The film's conduction edge less the substrate's.", "work_of_separation_J_per_m2": "The energy to part the interface into two relaxed slabs, with the film still strained.", "shortest_distance_across_A": "The shortest distance between an atom of the substrate and one of the film.", "interface_dipole_eV": "How far joining raises the film's levels against the substrate's, from where a common vacuum level puts them."}, "search": ["the learned potential PET-MAD, with D3's dispersion, relaxed 32 placings, and has a work of separation of 1.17 J/m² for this one", "Nb₂O₅ ends, before relaxing and in one cell of its face, in O₂, Nb₂ at 0.8 Å, O₂ at 1.2 Å, O₂ at 2.5 Å", "AlInN₂ ends, before relaxing and in one cell of its face, in InN, AlN at 1.0 Å, AlN at 2.7 Å", "AlInN₂'s indices are on its ordered cell's axes, and its (010) is the (10-10) face of its parent wurtzite"], "other_endings": [], "bonding": "shortest distance across 2.08 Å (N–Nb, the film's atom first); contacts within 1.17 times their covalent radii and 0.7 Å of both atoms' shortest: N–Nb 3.7 per nm² at 2.08–2.15 Å, In–O 9.3 per nm² at 2.20–2.42 Å, In–Nb 1.9 per nm² at 3.07 Å", "structure": {"cell_A": [[0.0, 5.545, 0.0], [-9.736, 0.0, 0.0], [0.0, 0.0, 53.76]], "symbols": "O O Nb Nb O O O O O O Nb Nb O O O O Nb Nb O O O O O O Nb Nb O O O O Nb Nb O O O O O O Nb Nb O O O O Nb Nb O O O O O O Nb Nb O O O O Nb Nb O O O O O O Nb Nb O O O O Nb Nb O O O O O O Nb Nb O O In N Al N N Al N In In N Al N N Al N In In N Al N N Al N In In N Al N N Al N In In N Al N N Al N In In N Al N N Al N In In N Al N N Al N In In N Al N N Al N In In N Al N N Al N In In N Al N N Al N In In N Al N N Al N In In N Al N N Al N In", "substrate_atoms": 84, "positions_from_the_learned_potential_A": [[-4.73, 5.12, 6.9], [-0.14, 2.35, 6.89], [-3.79, 3.54, 7.69], [-1.09, 0.77, 7.69], [-2.54, 2.12, 7.68], [-2.33, 4.9, 7.68], [-0.51, 0.87, 9.48], [-4.36, 3.64, 9.49], [-2.15, 2.78, 10.82], [-2.72, 0.01, 10.82], [-1.18, 1.32, 11.22], [-3.68, 4.09, 11.22], [-0.35, 4.97, 12.03], [-4.52, 2.2, 12.03], [-2.08, 1.14, 13.12], [-2.79, 3.91, 13.12], [-1.26, 4.81, 13.94], [-3.61, 2.03, 13.94], [-0.28, 3.34, 14.32], [-4.59, 0.57, 14.32], [-2.92, 2.5, 15.66], [-1.95, 5.27, 15.66], [-4.59, 4.43, 17.0], [-0.28, 1.66, 17.0], [-3.61, 2.97, 17.38], [-1.26, 0.19, 17.38], [-2.79, 1.09, 18.19], [-2.08, 3.86, 18.19], [-4.53, 2.81, 19.3], [-0.37, 0.01, 19.31], [-3.68, 0.88, 19.96], [-1.19, 3.69, 20.22], [-2.76, 4.98, 20.5], [-2.19, 2.22, 20.6], [-0.69, 4.24, 21.96], [-4.59, 1.32, 21.6], [-2.31, 0.73, 23.86], [-2.88, 3.4, 23.2], [-1.33, 4.24, 23.87], [-3.79, 1.69, 23.21], [-0.34, 2.74, 24.22], [-4.65, 0.02, 24.02], [-9.59, 5.12, 6.9], [-5.01, 2.35, 6.89], [-8.66, 3.54, 7.69], [-5.95, 0.77, 7.69], [-7.41, 2.12, 7.68], [-7.2, 4.9, 7.68], [-5.38, 0.87, 9.48], [-9.22, 3.64, 9.49], [-7.02, 2.78, 10.82], [-7.58, 0.01, 10.82], [-6.05, 1.32, 11.22], [-8.55, 4.09, 11.22], [-5.22, 4.97, 12.03], [-9.38, 2.2, 12.03], [-6.95, 1.14, 13.12], [-7.65, 3.91, 13.12], [-6.13, 4.81, 13.94], [-8.48, 2.03, 13.94], [-5.14, 3.34, 14.32], [-9.46, 0.57, 14.32], [-7.79, 2.5, 15.66], [-6.82, 5.27, 15.66], [-9.46, 4.43, 17.0], [-5.14, 1.66, 17.0], [-8.48, 2.97, 17.38], [-6.13, 0.19, 17.38], [-7.65, 1.09, 18.19], [-6.95, 3.86, 18.19], [-9.42, 2.81, 19.32], [-5.25, 5.53, 19.28], [-8.53, 0.89, 19.99], [-6.03, 3.69, 20.24], [-7.58, 5.0, 20.53], [-7.06, 2.23, 20.5], [-5.53, 4.0, 22.03], [-9.27, 1.41, 21.74], [-7.23, 0.31, 23.9], [-7.57, 3.04, 23.66], [-6.03, 4.26, 23.96], [-8.66, 1.54, 23.44], [-5.09, 2.43, 24.36], [-9.73, 0.18, 24.38], [-2.26, 3.35, 46.68], [-2.26, 1.31, 46.87], [-3.88, 0.79, 46.09], [-3.88, 4.43, 45.85], [-3.88, 1.68, 44.34], [-3.88, 3.58, 44.11], [-2.26, 4.16, 43.3], [-2.26, 0.83, 43.24], [-2.26, 3.58, 41.22], [-2.26, 1.37, 41.14], [-3.88, 0.82, 40.28], [-3.88, 4.46, 40.12], [-3.88, 1.69, 38.6], [-3.88, 3.6, 38.44], [-2.26, 4.15, 37.57], [-2.26, 0.81, 37.5], [-2.26, 3.58, 35.48], [-2.26, 1.37, 35.41], [-3.88, 0.82, 34.54], [-3.88, 4.46, 34.39], [-3.88, 1.69, 32.86], [-3.88, 3.6, 32.7], [-2.26, 4.15, 31.84], [-2.26, 0.81, 31.76], [-2.31, 3.59, 29.75], [-2.3, 1.39, 29.7], [-3.88, 0.84, 28.77], [-3.87, 4.47, 28.55], [-3.86, 1.73, 27.06], [-3.88, 3.65, 26.8], [-2.17, 4.17, 25.94], [-2.22, 0.79, 26.06], [-5.5, 3.35, 46.68], [-5.5, 1.31, 46.87], [-7.12, 0.79, 46.09], [-7.13, 4.43, 45.85], [-7.13, 1.68, 44.34], [-7.13, 3.58, 44.11], [-5.5, 4.16, 43.3], [-5.5, 0.83, 43.24], [-5.5, 3.58, 41.22], [-5.5, 1.37, 41.14], [-7.12, 0.82, 40.28], [-7.12, 4.46, 40.12], [-7.12, 1.69, 38.6], [-7.12, 3.6, 38.44], [-5.5, 4.15, 37.57], [-5.5, 0.81, 37.5], [-5.5, 3.58, 35.48], [-5.5, 1.37, 35.41], [-7.12, 0.82, 34.54], [-7.12, 4.46, 34.39], [-7.12, 1.69, 32.86], [-7.12, 3.6, 32.7], [-5.5, 4.15, 31.84], [-5.5, 0.81, 31.76], [-5.45, 3.59, 29.75], [-5.47, 1.39, 29.68], [-7.08, 0.81, 28.86], [-7.08, 4.45, 28.75], [-7.1, 1.67, 27.16], [-7.13, 3.58, 27.04], [-5.63, 4.24, 26.06], [-5.51, 0.92, 25.99], [-8.75, 3.35, 46.68], [-8.75, 1.31, 46.87], [-0.63, 0.79, 46.09], [-0.64, 4.43, 45.85], [-0.64, 1.68, 44.34], [-0.63, 3.58, 44.11], [-8.75, 4.16, 43.3], [-8.75, 0.83, 43.24], [-8.75, 3.58, 41.22], [-8.75, 1.37, 41.14], [-0.63, 0.82, 40.28], [-0.63, 4.46, 40.12], [-0.63, 1.69, 38.6], [-0.63, 3.6, 38.44], [-8.75, 4.15, 37.57], [-8.75, 0.81, 37.5], [-8.75, 3.58, 35.48], [-8.75, 1.37, 35.41], [-0.63, 0.82, 34.54], [-0.63, 4.46, 34.39], [-0.63, 1.69, 32.86], [-0.63, 3.6, 32.7], [-8.75, 4.15, 31.84], [-8.75, 0.81, 31.76], [-8.76, 3.59, 29.74], [-8.75, 1.37, 29.68], [-0.68, 0.81, 28.88], [-0.69, 4.45, 28.71], [-0.68, 1.66, 27.2], [-0.64, 3.55, 27.0], [-8.74, 4.08, 26.43], [-8.77, 0.58, 26.39]], "relaxed_positions_A": [[-4.73, 5.12, 6.9], [-0.14, 2.35, 6.89], [-3.79, 3.54, 7.69], [-1.09, 0.77, 7.69], [-2.54, 2.12, 7.68], [-2.33, 4.9, 7.68], [-0.51, 0.87, 9.48], [-4.36, 3.64, 9.49], [-2.15, 2.78, 10.82], [-2.72, 0.01, 10.82], [-1.18, 1.32, 11.22], [-3.68, 4.09, 11.22], [-0.35, 4.97, 12.03], [-4.52, 2.2, 12.03], [-2.08, 1.14, 13.12], [-2.79, 3.91, 13.12], [-1.26, 4.81, 13.94], [-3.61, 2.03, 13.94], [-0.28, 3.34, 14.32], [-4.59, 0.57, 14.32], [-2.92, 2.5, 15.66], [-1.95, 5.27, 15.66], [-4.59, 4.43, 17.0], [-0.28, 1.66, 17.0], [-3.61, 2.97, 17.38], [-1.26, 0.19, 17.38], [-2.79, 1.09, 18.19], [-2.08, 3.86, 18.19], [-4.52, 2.82, 19.28], [-0.36, 0.02, 19.3], [-3.68, 0.9, 19.97], [-1.18, 3.7, 20.22], [-2.76, 4.99, 20.49], [-2.2, 2.22, 20.61], [-0.66, 4.22, 21.93], [-4.6, 1.42, 21.56], [-2.41, 0.84, 23.84], [-2.9, 3.54, 23.19], [-1.3, 4.38, 23.89], [-3.81, 1.89, 23.16], [-0.36, 2.79, 24.26], [-4.78, 0.16, 23.88], [-9.59, 5.12, 6.9], [-5.01, 2.35, 6.89], [-8.66, 3.54, 7.69], [-5.95, 0.77, 7.69], [-7.41, 2.12, 7.68], [-7.2, 4.9, 7.68], [-5.38, 0.87, 9.48], [-9.22, 3.64, 9.49], [-7.02, 2.78, 10.82], [-7.58, 0.01, 10.82], [-6.05, 1.32, 11.22], [-8.55, 4.09, 11.22], [-5.22, 4.97, 12.03], [-9.38, 2.2, 12.03], [-6.95, 1.14, 13.12], [-7.65, 3.91, 13.12], [-6.13, 4.81, 13.94], [-8.48, 2.03, 13.94], [-5.14, 3.34, 14.32], [-9.46, 0.57, 14.32], [-7.79, 2.5, 15.66], [-6.82, 5.27, 15.66], [-9.46, 4.43, 17.0], [-5.14, 1.66, 17.0], [-8.48, 2.97, 17.38], [-6.13, 0.19, 17.38], [-7.65, 1.09, 18.19], [-6.95, 3.86, 18.19], [-9.42, 2.81, 19.31], [-5.24, 5.53, 19.28], [-8.53, 0.91, 20.01], [-6.0, 3.7, 20.26], [-7.57, 5.01, 20.52], [-7.06, 2.24, 20.5], [-5.51, 4.02, 22.02], [-9.26, 1.41, 21.75], [-7.3, 0.61, 24.23], [-7.61, 3.31, 23.41], [-6.05, 4.39, 24.06], [-8.66, 1.78, 23.44], [-5.14, 2.57, 24.33], [-9.78, 0.23, 24.29], [-2.08, 3.47, 46.66], [-2.08, 1.43, 46.85], [-3.7, 0.91, 46.08], [-3.7, 4.54, 45.84], [-3.7, 1.8, 44.32], [-3.7, 3.7, 44.1], [-2.08, 4.28, 43.28], [-2.08, 0.95, 43.23], [-2.08, 3.7, 41.2], [-2.08, 1.49, 41.13], [-3.7, 0.94, 40.26], [-3.7, 4.58, 40.11], [-3.7, 1.81, 38.58], [-3.7, 3.71, 38.43], [-2.08, 4.27, 37.56], [-2.08, 0.93, 37.49], [-2.08, 3.7, 35.47], [-2.08, 1.49, 35.39], [-3.7, 0.94, 34.53], [-3.7, 4.58, 34.37], [-3.7, 1.81, 32.85], [-3.7, 3.71, 32.69], [-2.08, 4.27, 31.82], [-2.08, 0.93, 31.75], [-2.11, 3.71, 29.72], [-2.1, 1.5, 29.66], [-3.7, 0.96, 28.75], [-3.7, 4.6, 28.53], [-3.69, 1.87, 27.03], [-3.71, 3.79, 26.8], [-2.03, 4.3, 25.91], [-2.03, 0.97, 26.0], [-5.32, 3.47, 46.66], [-5.32, 1.43, 46.85], [-6.94, 0.91, 46.08], [-6.95, 4.54, 45.84], [-6.95, 1.8, 44.32], [-6.94, 3.7, 44.1], [-5.32, 4.28, 43.28], [-5.32, 0.95, 43.23], [-5.32, 3.7, 41.2], [-5.32, 1.49, 41.13], [-6.94, 0.94, 40.26], [-6.94, 4.58, 40.11], [-6.94, 1.81, 38.58], [-6.94, 3.71, 38.43], [-5.32, 4.27, 37.56], [-5.32, 0.93, 37.49], [-5.32, 3.7, 35.47], [-5.32, 1.49, 35.39], [-6.94, 0.94, 34.53], [-6.94, 4.58, 34.37], [-6.94, 1.81, 32.85], [-6.94, 3.71, 32.69], [-5.32, 4.27, 31.82], [-5.32, 0.93, 31.75], [-5.27, 3.71, 29.74], [-5.28, 1.51, 29.67], [-6.92, 0.93, 28.86], [-6.91, 4.58, 28.75], [-6.94, 1.79, 27.19], [-6.98, 3.69, 27.07], [-5.47, 4.38, 26.06], [-5.38, 1.07, 26.0], [-8.57, 3.47, 46.66], [-8.57, 1.43, 46.85], [-0.45, 0.91, 46.08], [-0.45, 4.54, 45.84], [-0.45, 1.8, 44.32], [-0.45, 3.7, 44.1], [-8.57, 4.28, 43.28], [-8.57, 0.95, 43.23], [-8.57, 3.7, 41.2], [-8.57, 1.49, 41.13], [-0.45, 0.94, 40.26], [-0.45, 4.58, 40.11], [-0.45, 1.81, 38.58], [-0.45, 3.71, 38.43], [-8.57, 4.27, 37.56], [-8.57, 0.93, 37.49], [-8.57, 3.7, 35.47], [-8.57, 1.49, 35.39], [-0.45, 0.94, 34.53], [-0.45, 4.58, 34.37], [-0.45, 1.81, 32.85], [-0.45, 3.71, 32.69], [-8.57, 4.27, 31.82], [-8.57, 0.93, 31.75], [-8.59, 3.7, 29.73], [-8.58, 1.49, 29.67], [-0.49, 0.93, 28.83], [-0.5, 4.57, 28.65], [-0.46, 1.77, 27.14], [-0.42, 3.66, 26.94], [-8.53, 4.16, 26.29], [-8.55, 0.67, 26.3]], "largest_force_eV_per_A": 0.063}, "run_times": ["structure search with the learned potential PET-MAD and D3 (180 atoms): 372 s on 16 vCPUs (AMD EPYC).", "r²SCAN+rVV10 potentials and edges of a bulk crystal in our DFT code, 2 runs (8 to 14 atoms): 5 to 8 s each on 16 vCPUs (AMD EPYC, Intel Xeon).", "HSE06 band edges of a bulk crystal in our DFT code, 2 runs (8 to 14 atoms): 9 to 19 s each on 16 vCPUs (AMD EPYC, Intel Xeon).", "r²SCAN+rVV10 relaxation of a slab in our DFT code, 3 runs (84 to 180 atoms): 58 to 2,323 s each on 16 vCPUs (AMD EPYC, Intel Xeon).", "r²SCAN+rVV10 single point of a slab in our DFT code, 3 runs (84 to 180 atoms): 29 to 106 s each on 16 vCPUs (AMD EPYC, Intel Xeon)."]}